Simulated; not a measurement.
{"material": "P6₃cm GdInO₃(11-20) on P-4m2 Ga₂AsP(100) [zincblende (110)]", "family": "junctions of semiconductors and insulators", "design": {"substrate": "Ga2AsP", "film": "GdInO3", "fit": 1}, "method": "One abrupt interface between two stoichiometric slabs in vacuum, at 0 K, with the film strained to the substrate. Indices are on the axes of each space group's standard setting. Each crystal was relaxed beforehand in r²SCAN+rVV10 in VASP. The learned potential PET-MAD ranked its faces and endings, and with D3 chose the arrangement, and but for magnetic metals and some other magnets set the film's thinning and inner displacements and each slab's far face, which DFT holds as they are. r²SCAN+rVV10 in our DFT code (PAW, 480 eV, dipole correction) relaxed up to 6 Å on each side of the interface, and the same atoms of each slab alone, for up to three pairs of endings. The values are those of the pair with the highest work of separation less the cost of its two cuts, which is the potential's less what the bare slabs gain in DFT. Band edges are those of the unstrained bulk crystals in HSE06, plus any spin–orbit shift from r²SCAN in VASP, lined up by the atoms' potentials in each slab's middle, and followed to the interface along any field there.", "check_against_measurements": {"summary": "The valence offsets were compared with published measurements on 103 pairs, whatever face was measured, and the conduction offsets on 40, many of them derived from measured gaps. They were 0.91 and 0.93 eV off (root mean square). Half of the valence offsets were within 0.38 eV, but 19 missed by over 1 eV, and the worst by 3.9 eV. Sorted afterwards, those with a face that is said to be made neutral by a partly filled plane, or with a warning of a field, did no better than predicting no change, and those with a gap of over 6 eV were about 1.2 eV off. The work and the dipole are unchecked. About a fifth of the library was added after this comparison: most of its magnets, ordered alloys and semimetals, every crystal of over 24 atoms, and those with Pr, Nd or a noble gas.", "properties": {"valence offset": {"bar": "missed, with a mean error in a change of 0.92 eV, against a bar of 0.35 and 1.76 for predicting no change", "least_change_taken_as_resolved": "0.95 eV"}, "conduction offset": {"bar": "missed, with a mean error in a change of 0.70 eV, against a bar of 0.35 and 1.42 for predicting no change", "least_change_taken_as_resolved": "0.95 eV"}}}, "known_limit": "Where our DFT code holds a lanthanide's 4f shell in the core, it uses pslibrary's PAW files with an added f projector. That projector was set by agreement with VASP, so a repeat in VASP isn't wholly independent.", "warnings": ["Under this face, Ga₂AsP's ordered cell has planes with unlike shares of As and P, where a random alloy's are alike. So its bare levels and the values belong to this ordering and ending, and needn't be the alloy's.", "The 4f electrons of Gd are held in the core, as for a trivalent atom, by pslibrary's PAW files with an added f projector that was set by agreement with VASP.", "Ga₂AsP is a small ordered cell, which stands for a crystal whose mixed atoms are usually disordered. Its gap and band edges may differ from a random one's by a few tenths of an eV.", "Only those faces of GdInO₃ that have small cells were tried, so it may have one of lower energy.", "Nothing tests how far the two crystals would react in time, or whether this interface could be grown. Other faces, endings or oxygen contents can give very different values."], "substrate": {"formula": "Ga2AsP", "space_group": "P-4m2", "lattice_lengths_A": [3.912, 3.912, 5.561], "face": "(100)", "cells_in_the_ending": 1, "outer_planes_before_relaxing": "GaP, GaAs at 2.0 Å", "on_the_relaxed_bare_face": "each element's outermost atom lies at a depth of 0.0 Å for P, 0.5 Å for Ga and 2.1 Å for As", "hse06_gap_eV": 1.76, "r2scan_rvv10_gap_without_spin_orbit_coupling_eV": 1.45, "spin_orbit_coupling_included": true, "bare_ionisation_energy_eV": 5.4, "bare_electron_affinity_eV": 3.64}, "film": {"formula": "GdInO3", "space_group": "P6_3cm", "lattice_lengths_A": [6.323, 6.323, 12.297], "face": "(11-20)", "cells_in_the_ending": 1, "outer_planes_before_relaxing": "In₃O₅, O at 0.4 Å, Gd₆O₆ at 1.2 Å, In₃O₅ at 2.3 Å", "on_the_relaxed_bare_face": "each element's outermost atom lies at a depth of 0.0 Å for O, 0.3 Å for In and 1.2 Å for Gd", "note": "The lattice lengths are the unstrained crystal's, and the bare levels the strained film's.", "hse06_gap_eV": 3.54, "r2scan_rvv10_gap_without_spin_orbit_coupling_eV": 2.57, "spin_orbit_coupling_included": true, "bare_ionisation_energy_eV": 6.9, "bare_electron_affinity_eV": 3.36}, "fit": "1 cell of GdInO₃(11-20) on 6 of Ga₂AsP(100), with [1-100] along [001], in 130.5 Å² and 324 atoms; the film is strained by +1.6% and −4.6% in the plane and +1.9% along its normal", "values": {"valence_offset_eV": -2.49, "conduction_offset_eV": -0.71, "work_of_separation_J_per_m2": 1.0, "shortest_distance_across_A": 1.9, "interface_dipole_eV": -0.99, "alignment": "staggered (type II), with the lower conduction edge in GdInO₃ and the higher valence edge in Ga₂AsP"}, "standard_errors": {}, "definitions": {"valence_offset_eV": "The film's valence edge less the substrate's.", "conduction_offset_eV": "The film's conduction edge less the substrate's.", "work_of_separation_J_per_m2": "The energy to part the interface into two relaxed slabs, with the film still strained.", "shortest_distance_across_A": "The shortest distance between an atom of the substrate and one of the film.", "interface_dipole_eV": "How far joining raises the film's levels against the substrate's, from where a common vacuum level puts them."}, "search": ["the learned potential PET-MAD, with D3's dispersion, relaxed 32 placings of 2 pairs of endings, and has a work of separation of 1.01 J/m² for this one", "Ga₂AsP ends, before relaxing and in one cell of its face, in GaP, GaAs at 2.0 Å", "GdInO₃ ends, before relaxing and in one cell of its face, in In₃O₅, O at 0.4 Å, Gd₆O₆ at 1.2 Å, In₃O₅ at 2.3 Å", "Ga₂AsP's indices are on its ordered cell's axes, and its (100) is the (110) face of its parent zincblende", "the potential has no spin, and was given Y in place of Gd"], "other_endings": ["in the same DFT with Ga₂AsP ending in GaAs, GaP at 2.0 Å, which ranks 0.13 J/m² behind: valence offset −2.44 eV, conduction offset −0.66 eV, dipole −0.93 eV and work of separation 0.87 J/m², with a bare ionisation energy of 5.39 eV for Ga₂AsP and O–Ga nearest across (its joined cell's furthest atom, of O, moved 1.00 Å)"], "bonding": "shortest distance across 1.90 Å (O–Ga, the film's atom first); contacts within 1.17 times their covalent radii and 0.7 Å of both atoms' shortest: O–Ga 3.1 per nm² at 1.90–1.93 Å, In–P 2.3 per nm² at 2.48–2.81 Å, Gd–P 3.1 per nm² at 3.12–3.45 Å", "structure": {"cell_A": [[0.0, 11.122, 0.0], [-11.737, 0.0, 0.0], [0.0, 0.0, 56.0]], "symbols": "Ga As Ga P Ga As Ga P Ga As Ga P Ga As Ga P Ga As Ga P Ga As Ga P Ga As Ga P Ga As Ga P Ga As Ga P Ga As Ga P Ga As Ga P Ga As Ga P Ga As Ga P Ga As Ga P Ga As Ga P Ga As Ga P Ga As Ga P Ga As Ga P Ga As Ga P Ga As Ga P Ga As Ga P Ga As Ga P Ga As Ga P Ga As Ga P Ga As Ga P Ga As Ga P Ga As Ga P Ga As Ga P Ga As Ga P Ga As Ga P Ga As Ga P Ga As Ga P Ga As Ga P Ga As Ga P Ga As Ga P Ga As Ga P O O O In In In O O O Gd Gd Gd Gd Gd Gd O O O O O O O O O In In In O O O O O O In In In O O O Gd Gd Gd Gd Gd Gd O O O O O O O O O In In In O O O O O O In In In O O O Gd Gd Gd Gd Gd Gd O O O O O O O O O In In In O O O O O O In In In O O O Gd Gd Gd Gd Gd Gd O O O O O O O O O In In In O O O O O O In In In O O O Gd Gd Gd Gd Gd Gd O O O O O O O O O In In In O O O O O O In In In O O O Gd Gd Gd Gd Gd Gd O O O O O O O O O In In In O O O", "substrate_atoms": 144, "positions_from_the_learned_potential_A": [[-5.87, 4.55, 7.74], [-7.82, 0.17, 7.01], [-7.82, 1.43, 9.13], [-5.86, 2.78, 9.27], [-5.86, 4.15, 11.22], [-7.82, 0.04, 11.17], [-7.82, 1.44, 13.15], [-5.87, 2.78, 13.15], [-5.87, 4.12, 15.11], [-7.82, 0.0, 15.11], [-7.82, 1.44, 17.06], [-5.87, 2.78, 17.06], [-5.87, 4.12, 19.02], [-7.82, 0.0, 19.02], [-7.82, 1.44, 20.98], [-5.87, 2.78, 20.98], [-5.87, 4.12, 22.93], [-7.82, 0.0, 22.93], [-7.81, 1.47, 24.87], [-5.87, 2.83, 24.91], [-5.92, 4.1, 26.97], [-7.79, 11.1, 26.76], [-7.69, 1.35, 28.74], [-5.86, 2.83, 28.96], [-5.87, 10.11, 7.74], [-7.82, 5.73, 7.01], [-7.82, 7.0, 9.13], [-5.86, 8.34, 9.27], [-5.86, 9.71, 11.22], [-7.82, 5.6, 11.17], [-7.82, 7.0, 13.15], [-5.87, 8.34, 13.15], [-5.87, 9.68, 15.11], [-7.82, 5.56, 15.11], [-7.82, 7.0, 17.06], [-5.87, 8.34, 17.06], [-5.87, 9.68, 19.02], [-7.82, 5.56, 19.02], [-7.82, 7.0, 20.98], [-5.87, 8.34, 20.98], [-5.87, 9.68, 22.93], [-7.82, 5.56, 22.93], [-7.81, 6.94, 24.94], [-5.86, 8.29, 24.86], [-5.85, 9.7, 26.75], [-7.84, 5.6, 27.01], [-7.69, 7.39, 28.75], [-5.76, 8.64, 28.84], [-1.96, 4.55, 7.74], [-3.91, 0.17, 7.01], [-3.91, 1.43, 9.13], [-1.95, 2.78, 9.27], [-1.95, 4.15, 11.22], [-3.91, 0.04, 11.17], [-3.91, 1.44, 13.15], [-1.96, 2.78, 13.15], [-1.96, 4.12, 15.11], [-3.91, 0.0, 15.11], [-3.91, 1.44, 17.06], [-1.96, 2.78, 17.06], [-1.96, 4.12, 19.02], [-3.91, 0.0, 19.02], [-3.91, 1.44, 20.98], [-1.96, 2.78, 20.98], [-1.96, 4.12, 22.93], [-3.91, 0.0, 22.93], [-3.91, 1.49, 24.86], [-1.96, 2.84, 24.91], [-1.92, 4.08, 26.99], [-3.9, 11.12, 26.76], [-3.93, 1.74, 28.4], [-1.98, 2.79, 28.97], [-1.96, 10.11, 7.74], [-3.91, 5.73, 7.01], [-3.91, 7.0, 9.13], [-1.95, 8.34, 9.27], [-1.95, 9.71, 11.22], [-3.91, 5.6, 11.17], [-3.91, 7.0, 13.15], [-1.96, 8.34, 13.15], [-1.96, 9.68, 15.11], [-3.91, 5.56, 15.11], [-3.91, 7.0, 17.06], [-1.96, 8.34, 17.06], [-1.96, 9.68, 19.02], [-3.91, 5.56, 19.02], [-3.91, 7.0, 20.98], [-1.96, 8.34, 20.98], [-1.96, 9.68, 22.93], [-3.91, 5.56, 22.93], [-3.91, 6.94, 24.91], [-1.98, 8.3, 24.87], [-1.97, 9.67, 26.79], [-3.91, 5.51, 26.91], [-3.9, 7.37, 28.42], [-2.04, 8.62, 28.9], [-9.78, 4.55, 7.74], [-11.74, 0.17, 7.01], [-11.73, 1.43, 9.13], [-9.78, 2.78, 9.27], [-9.78, 4.15, 11.22], [-11.73, 0.04, 11.17], [0.0, 1.44, 13.15], [-9.78, 2.78, 13.15], [-9.78, 4.12, 15.11], [0.0, 0.0, 15.11], [0.0, 1.44, 17.06], [-9.78, 2.78, 17.06], [-9.78, 4.12, 19.02], [0.0, 0.0, 19.02], [0.0, 1.44, 20.98], [-9.78, 2.78, 20.98], [-9.78, 4.12, 22.93], [0.0, 0.0, 22.93], [-0.02, 1.48, 24.86], [-9.78, 2.82, 24.88], [-9.78, 4.13, 26.88], [-0.04, 11.07, 26.7], [-0.18, 1.3, 28.67], [-9.81, 2.48, 28.52], [-9.78, 10.11, 7.74], [-11.74, 5.73, 7.01], [-11.73, 7.0, 9.13], [-9.78, 8.34, 9.27], [-9.78, 9.71, 11.22], [-11.73, 5.6, 11.17], [0.0, 7.0, 13.15], [-9.78, 8.34, 13.15], [-9.78, 9.68, 15.11], [0.0, 5.56, 15.11], [0.0, 7.0, 17.06], [-9.78, 8.34, 17.06], [-9.78, 9.68, 19.02], [0.0, 5.56, 19.02], [0.0, 7.0, 20.98], [-9.78, 8.34, 20.98], [-9.78, 9.68, 22.93], [0.0, 5.56, 22.93], [-0.02, 6.95, 24.94], [-9.78, 8.27, 24.83], [-9.78, 9.73, 26.66], [-11.73, 5.59, 26.99], [-0.15, 7.3, 28.76], [-9.79, 8.62, 28.72], [-5.81, 5.24, 48.99], [-1.92, 8.83, 48.88], [-1.91, 1.64, 48.88], [-3.91, 8.94, 48.74], [-3.91, 1.53, 48.74], [-3.81, 5.24, 48.75], [-5.91, 9.04, 48.85], [-5.91, 1.44, 48.85], [-1.82, 5.23, 48.75], [-1.28, 10.8, 47.69], [-6.99, 10.8, 47.77], [-0.78, 3.34, 47.73], [-6.54, 7.05, 47.73], [-0.78, 7.13, 47.73], [-6.54, 3.42, 47.73], [-9.23, 10.8, 47.76], [-3.62, 10.8, 47.69], [-10.22, 3.37, 47.77], [-4.16, 7.09, 47.7], [-10.22, 7.1, 47.77], [-4.16, 3.39, 47.7], [-7.72, 5.24, 46.97], [-0.07, 1.31, 46.83], [-0.07, 9.16, 46.83], [-9.8, 5.23, 46.88], [-9.73, 1.53, 46.87], [-9.73, 8.94, 46.88], [-7.67, 1.76, 46.7], [-7.67, 8.72, 46.7], [-0.15, 5.23, 46.59], [-5.97, 10.8, 45.84], [-1.83, 3.18, 45.76], [-1.83, 7.28, 45.76], [-3.86, 3.38, 45.61], [-3.86, 7.09, 45.6], [-3.92, 10.8, 45.6], [-5.91, 3.57, 45.59], [-5.91, 6.92, 45.59], [-1.88, 10.79, 45.49], [-1.13, 5.23, 44.62], [-7.09, 5.24, 44.63], [-0.71, 8.94, 44.63], [-6.7, 1.55, 44.63], [-0.71, 1.51, 44.63], [-6.7, 8.94, 44.63], [-9.42, 5.23, 44.66], [-3.49, 5.23, 44.62], [-10.03, 8.94, 44.66], [-4.24, 1.53, 44.62], [-10.02, 1.52, 44.66], [-4.24, 8.94, 44.62], [-7.72, 10.82, 43.77], [-0.06, 6.93, 43.67], [-0.06, 3.51, 43.67], [-9.75, 10.79, 43.59], [-9.75, 7.09, 43.58], [-9.75, 3.38, 43.59], [-7.73, 7.27, 43.49], [-7.72, 3.25, 43.49], [-0.06, 10.78, 43.41], [-5.92, 5.22, 42.69], [-1.85, 8.81, 42.6], [-1.86, 1.71, 42.61], [-3.88, 8.94, 42.51], [-3.88, 1.52, 42.51], [-3.88, 5.23, 42.51], [-5.93, 9.07, 42.42], [-5.92, 1.37, 42.42], [-1.85, 5.25, 42.32], [-1.16, 10.8, 41.44], [-7.03, 10.8, 41.44], [-0.77, 3.38, 41.44], [-6.64, 7.09, 41.44], [-0.77, 7.09, 41.44], [-6.64, 3.38, 41.44], [-9.4, 10.8, 41.44], [-3.53, 10.8, 41.43], [-10.06, 3.38, 41.44], [-4.19, 7.08, 41.43], [-10.06, 7.08, 41.44], [-4.2, 3.38, 41.43], [-7.72, 5.26, 40.55], [-0.06, 1.37, 40.45], [-0.06, 9.07, 40.45], [-9.75, 5.23, 40.36], [-9.75, 1.52, 40.36], [-9.75, 8.94, 40.36], [-7.73, 1.71, 40.27], [-7.72, 8.81, 40.27], [-0.06, 5.22, 40.19], [-5.92, 10.78, 39.46], [-1.85, 3.24, 39.38], [-1.86, 7.27, 39.38], [-3.88, 3.38, 39.29], [-3.88, 7.09, 39.29], [-3.88, 10.79, 39.29], [-5.93, 3.51, 39.2], [-5.92, 6.93, 39.2], [-1.85, 10.82, 39.1], [-1.16, 5.24, 38.22], [-7.03, 5.24, 38.21], [-0.77, 8.95, 38.22], [-6.64, 1.53, 38.22], [-0.77, 1.53, 38.22], [-6.64, 8.94, 38.21], [-9.4, 5.24, 38.22], [-3.53, 5.24, 38.21], [-10.06, 8.94, 38.22], [-4.19, 1.52, 38.21], [-10.06, 1.52, 38.22], [-4.2, 8.94, 38.21], [-7.72, 10.82, 37.33], [-0.06, 6.93, 37.23], [-0.06, 3.51, 37.23], [-9.75, 10.79, 37.14], [-9.75, 7.09, 37.14], [-9.75, 3.38, 37.14], [-7.73, 7.27, 37.05], [-7.72, 3.25, 37.05], [-0.06, 10.78, 36.97], [-5.92, 5.22, 36.24], [-1.85, 8.81, 36.16], [-1.86, 1.71, 36.16], [-3.88, 8.94, 36.07], [-3.88, 1.52, 36.07], [-3.88, 5.23, 36.07], [-5.93, 9.07, 35.98], [-5.92, 1.37, 35.98], [-1.85, 5.26, 35.92], [-1.2, 10.81, 35.05], [-7.01, 10.8, 35.01], [-0.79, 3.39, 35.07], [-6.62, 7.08, 35.04], [-0.79, 7.11, 35.06], [-6.6, 3.38, 35.07], [-9.36, 10.78, 35.02], [-3.57, 10.8, 34.97], [-10.06, 3.37, 35.01], [-4.16, 7.08, 35.01], [-10.08, 7.13, 35.01], [-4.17, 3.37, 35.04], [-7.75, 5.24, 34.18], [-0.04, 1.37, 34.11], [-0.08, 9.13, 34.02], [-9.79, 5.24, 34.04], [-9.71, 1.51, 33.98], [-9.76, 8.98, 33.97], [-7.68, 1.68, 33.91], [-7.74, 8.7, 33.74], [-0.1, 5.26, 33.86], [-6.09, 10.74, 32.91], [-1.85, 3.17, 33.08], [-1.75, 7.3, 32.93], [-3.87, 3.38, 32.85], [-3.83, 7.03, 32.87], [-3.93, 10.83, 32.82], [-5.9, 3.61, 32.91], [-5.92, 6.89, 32.81], [-1.82, 10.81, 32.65], [-1.17, 5.17, 31.95], [-7.13, 5.18, 32.01], [-0.9, 8.99, 31.92], [-6.6, 1.65, 31.94], [-0.71, 1.58, 32.0], [-6.44, 8.81, 31.88], [-9.49, 5.35, 31.94], [-3.41, 5.23, 31.93], [-10.2, 9.07, 31.85], [-4.3, 1.53, 31.94], [-10.07, 1.33, 31.92], [-4.19, 8.91, 32.03], [-7.78, 0.28, 30.32], [-0.1, 6.84, 30.62], [-0.01, 3.53, 31.2], [-9.77, 10.78, 30.55], [-9.79, 7.16, 30.99], [-9.79, 3.33, 30.86], [-7.72, 7.07, 30.64], [-7.82, 3.3, 31.16], [-0.06, 0.17, 30.19]], "relaxed_positions_A": [[-5.87, 4.55, 7.74], [-7.82, 0.17, 7.01], [-7.82, 1.43, 9.13], [-5.86, 2.78, 9.27], [-5.86, 4.15, 11.22], [-7.82, 0.04, 11.17], [-7.82, 1.44, 13.15], [-5.87, 2.78, 13.15], [-5.87, 4.12, 15.11], [-7.82, 0.0, 15.11], [-7.82, 1.44, 17.06], [-5.87, 2.78, 17.06], [-5.87, 4.12, 19.02], [-7.82, 0.0, 19.02], [-7.82, 1.44, 20.98], [-5.87, 2.78, 20.98], [-5.87, 4.12, 22.93], [-7.82, 0.0, 22.93], [-7.81, 1.48, 24.87], [-5.87, 2.83, 24.91], [-5.91, 4.08, 26.97], [-7.78, 11.09, 26.76], [-7.68, 1.31, 28.76], [-5.86, 2.82, 28.97], [-5.87, 10.11, 7.74], [-7.82, 5.73, 7.01], [-7.82, 7.0, 9.13], [-5.86, 8.34, 9.27], [-5.86, 9.71, 11.22], [-7.82, 5.6, 11.17], [-7.82, 7.0, 13.15], [-5.87, 8.34, 13.15], [-5.87, 9.68, 15.11], [-7.82, 5.56, 15.11], [-7.82, 7.0, 17.06], [-5.87, 8.34, 17.06], [-5.87, 9.68, 19.02], [-7.82, 5.56, 19.02], [-7.82, 7.0, 20.98], [-5.87, 8.34, 20.98], [-5.87, 9.68, 22.93], [-7.82, 5.56, 22.93], [-7.81, 6.94, 24.95], [-5.85, 8.28, 24.86], [-5.83, 9.7, 26.73], [-7.84, 5.59, 27.02], [-7.69, 7.4, 28.73], [-5.76, 8.66, 28.84], [-1.96, 4.55, 7.74], [-3.91, 0.17, 7.01], [-3.91, 1.43, 9.13], [-1.95, 2.78, 9.27], [-1.95, 4.15, 11.22], [-3.91, 0.04, 11.17], [-3.91, 1.44, 13.15], [-1.96, 2.78, 13.15], [-1.96, 4.12, 15.11], [-3.91, 0.0, 15.11], [-3.91, 1.44, 17.06], [-1.96, 2.78, 17.06], [-1.96, 4.12, 19.02], [-3.91, 0.0, 19.02], [-3.91, 1.44, 20.98], [-1.96, 2.78, 20.98], [-1.96, 4.12, 22.93], [-3.91, 0.0, 22.93], [-3.91, 1.5, 24.86], [-1.95, 2.84, 24.92], [-1.92, 4.07, 26.99], [-3.9, 11.14, 26.78], [-3.91, 1.73, 28.45], [-1.96, 2.79, 29.0], [-1.96, 10.11, 7.74], [-3.91, 5.73, 7.01], [-3.91, 7.0, 9.13], [-1.95, 8.34, 9.27], [-1.95, 9.71, 11.22], [-3.91, 5.6, 11.17], [-3.91, 7.0, 13.15], [-1.96, 8.34, 13.15], [-1.96, 9.68, 15.11], [-3.91, 5.56, 15.11], [-3.91, 7.0, 17.06], [-1.96, 8.34, 17.06], [-1.96, 9.68, 19.02], [-3.91, 5.56, 19.02], [-3.91, 7.0, 20.98], [-1.96, 8.34, 20.98], [-1.96, 9.68, 22.93], [-3.91, 5.56, 22.93], [-3.91, 6.94, 24.91], [-1.97, 8.29, 24.87], [-1.99, 9.66, 26.77], [-3.91, 5.5, 26.93], [-3.9, 7.37, 28.44], [-2.04, 8.64, 28.9], [-9.78, 4.55, 7.74], [-11.74, 0.17, 7.01], [-11.73, 1.43, 9.13], [-9.78, 2.78, 9.27], [-9.78, 4.15, 11.22], [-11.73, 0.04, 11.17], [0.0, 1.44, 13.15], [-9.78, 2.78, 13.15], [-9.78, 4.12, 15.11], [0.0, 0.0, 15.11], [0.0, 1.44, 17.06], [-9.78, 2.78, 17.06], [-9.78, 4.12, 19.02], [0.0, 0.0, 19.02], [0.0, 1.44, 20.98], [-9.78, 2.78, 20.98], [-9.78, 4.12, 22.93], [0.0, 0.0, 22.93], [-0.02, 1.49, 24.86], [-9.78, 2.82, 24.88], [-9.78, 4.1, 26.89], [-0.05, 11.06, 26.7], [-0.18, 1.25, 28.7], [-9.81, 2.43, 28.53], [-9.78, 10.11, 7.74], [-11.74, 5.73, 7.01], [-11.73, 7.0, 9.13], [-9.78, 8.34, 9.27], [-9.78, 9.71, 11.22], [-11.73, 5.6, 11.17], [0.0, 7.0, 13.15], [-9.78, 8.34, 13.15], [-9.78, 9.68, 15.11], [0.0, 5.56, 15.11], [0.0, 7.0, 17.06], [-9.78, 8.34, 17.06], [-9.78, 9.68, 19.02], [0.0, 5.56, 19.02], [0.0, 7.0, 20.98], [-9.78, 8.34, 20.98], [-9.78, 9.68, 22.93], [0.0, 5.56, 22.93], [-0.01, 6.94, 24.94], [-9.78, 8.27, 24.84], [-9.78, 9.75, 26.64], [-11.73, 5.58, 27.0], [-0.14, 7.32, 28.75], [-9.78, 8.64, 28.71], [-5.81, 5.27, 49.08], [-1.92, 8.86, 48.96], [-1.92, 1.67, 48.96], [-3.91, 8.97, 48.82], [-3.91, 1.56, 48.82], [-3.81, 5.27, 48.83], [-5.91, 9.06, 48.93], [-5.91, 1.47, 48.93], [-1.82, 5.26, 48.83], [-1.28, 10.82, 47.78], [-6.99, 10.83, 47.86], [-0.78, 3.37, 47.82], [-6.55, 7.08, 47.81], [-0.78, 7.15, 47.81], [-6.55, 3.45, 47.81], [-9.24, 10.83, 47.84], [-3.62, 10.83, 47.78], [-10.22, 3.4, 47.86], [-4.17, 7.12, 47.78], [-10.22, 7.12, 47.86], [-4.17, 3.42, 47.78], [-7.72, 5.27, 47.05], [-0.08, 1.34, 46.91], [-0.08, 9.18, 46.92], [-9.8, 5.26, 46.96], [-9.74, 1.55, 46.96], [-9.74, 8.97, 46.96], [-7.67, 1.78, 46.79], [-7.67, 8.75, 46.79], [-0.15, 5.26, 46.67], [-5.97, 10.83, 45.92], [-1.84, 3.21, 45.84], [-1.84, 7.31, 45.84], [-3.86, 3.41, 45.69], [-3.86, 7.12, 45.68], [-3.92, 10.83, 45.68], [-5.91, 3.59, 45.67], [-5.92, 6.94, 45.67], [-1.88, 10.82, 45.57], [-1.13, 5.26, 44.71], [-7.09, 5.27, 44.71], [-0.72, 8.97, 44.71], [-6.7, 1.57, 44.72], [-0.72, 1.54, 44.71], [-6.7, 8.97, 44.71], [-9.43, 5.26, 44.75], [-3.49, 5.26, 44.7], [-10.03, 8.96, 44.74], [-4.24, 1.56, 44.7], [-10.03, 1.55, 44.74], [-4.24, 8.97, 44.7], [-7.72, 10.84, 43.85], [-0.06, 6.96, 43.75], [-0.06, 3.54, 43.75], [-9.75, 10.82, 43.67], [-9.75, 7.11, 43.66], [-9.75, 3.4, 43.67], [-7.73, 7.3, 43.57], [-7.72, 3.27, 43.57], [-0.06, 10.81, 43.49], [-5.93, 5.25, 42.77], [-1.85, 8.83, 42.69], [-1.86, 1.73, 42.69], [-3.89, 8.97, 42.59], [-3.89, 1.55, 42.59], [-3.88, 5.26, 42.59], [-5.93, 9.1, 42.51], [-5.93, 1.39, 42.51], [-1.86, 5.28, 42.41], [-1.17, 10.83, 41.52], [-7.04, 10.83, 41.52], [-0.77, 3.41, 41.52], [-6.64, 7.12, 41.52], [-0.77, 7.12, 41.52], [-6.64, 3.41, 41.52], [-9.4, 10.83, 41.52], [-3.53, 10.83, 41.51], [-10.07, 3.4, 41.52], [-4.2, 7.11, 41.52], [-10.06, 7.11, 41.52], [-4.2, 3.4, 41.51], [-7.72, 5.28, 40.63], [-0.06, 1.39, 40.53], [-0.06, 9.1, 40.53], [-9.75, 5.26, 40.45], [-9.75, 1.55, 40.44], [-9.75, 8.97, 40.45], [-7.73, 1.74, 40.35], [-7.72, 8.84, 40.35], [-0.06, 5.25, 40.27], [-5.93, 10.81, 39.55], [-1.85, 3.27, 39.47], [-1.86, 7.3, 39.47], [-3.89, 3.4, 39.37], [-3.89, 7.11, 39.37], [-3.88, 10.82, 39.37], [-5.93, 3.54, 39.28], [-5.93, 6.96, 39.29], [-1.86, 10.84, 39.19], [-1.17, 5.27, 38.3], [-7.04, 5.27, 38.3], [-0.77, 8.97, 38.3], [-6.64, 1.56, 38.3], [-0.77, 1.56, 38.3], [-6.64, 8.97, 38.3], [-9.4, 5.27, 38.3], [-3.53, 5.27, 38.29], [-10.07, 8.97, 38.3], [-4.2, 1.55, 38.3], [-10.06, 1.55, 38.3], [-4.2, 8.97, 38.29], [-7.72, 10.84, 37.41], [-0.06, 6.96, 37.31], [-0.06, 3.54, 37.31], [-9.75, 10.82, 37.23], [-9.75, 7.11, 37.22], [-9.75, 3.4, 37.23], [-7.73, 7.3, 37.13], [-7.72, 3.27, 37.13], [-0.06, 10.81, 37.05], [-5.93, 5.25, 36.33], [-1.85, 8.83, 36.24], [-1.86, 1.73, 36.25], [-3.89, 8.97, 36.15], [-3.89, 1.55, 36.15], [-3.88, 5.26, 36.15], [-5.93, 9.1, 36.06], [-5.93, 1.39, 36.06], [-1.86, 5.29, 35.99], [-1.2, 10.84, 35.09], [-7.02, 10.82, 35.05], [-0.8, 3.42, 35.11], [-6.63, 7.11, 35.08], [-0.8, 7.14, 35.09], [-6.61, 3.4, 35.11], [-9.39, 10.81, 35.09], [-3.59, 10.82, 35.03], [-10.05, 3.39, 35.08], [-4.15, 7.11, 35.07], [-10.07, 7.15, 35.09], [-4.16, 3.4, 35.1], [-7.75, 5.26, 34.21], [-0.04, 1.41, 34.13], [-0.08, 9.15, 34.06], [-9.79, 5.26, 34.07], [-9.72, 1.54, 33.99], [-9.76, 9.01, 34.02], [-7.68, 1.7, 33.94], [-7.74, 8.76, 33.8], [-0.1, 5.3, 33.89], [-6.07, 10.77, 32.97], [-1.86, 3.22, 33.1], [-1.76, 7.34, 32.96], [-3.87, 3.41, 32.87], [-3.84, 7.08, 32.91], [-3.92, 10.84, 32.86], [-5.89, 3.62, 32.94], [-5.92, 6.96, 32.86], [-1.83, 10.82, 32.72], [-1.19, 5.22, 31.94], [-7.12, 5.21, 32.01], [-0.88, 9.02, 31.89], [-6.59, 1.65, 31.93], [-0.73, 1.59, 31.99], [-6.46, 8.86, 31.86], [-9.49, 5.39, 31.98], [-3.45, 5.27, 31.96], [-10.17, 9.07, 31.89], [-4.26, 1.55, 31.95], [-10.07, 1.31, 31.92], [-4.19, 8.95, 32.03], [-7.76, 0.24, 30.34], [-0.09, 6.87, 30.62], [0.01, 3.56, 31.24], [-9.77, 10.76, 30.55], [-9.79, 7.18, 31.0], [-9.79, 3.34, 30.84], [-7.72, 7.09, 30.63], [-7.84, 3.31, 31.19], [-0.08, 0.11, 30.22]], "largest_force_eV_per_A": 0.071}, "run_times": ["structure search with the learned potential PET-MAD and D3 (324 atoms): 1,170 s on 16 vCPUs (AMD EPYC).", "r²SCAN+rVV10 potentials and edges of a bulk crystal in our DFT code (4 atoms): 7 s on 16 vCPUs (Intel Xeon).", "HSE06 band edges of a bulk crystal in our DFT code (4 atoms): 6 s on 16 vCPUs (AMD EPYC).", "r²SCAN+rVV10 potentials and edges of a bulk crystal in our DFT code (30 atoms): 11 s on 16 vCPUs (AMD EPYC).", "HSE06 band edges of a bulk crystal in our DFT code (30 atoms): 59 s on 60 vCPUs (AMD EPYC).", "r²SCAN+rVV10 relaxation of a slab in our DFT code, 4 runs (324 atoms): 2,278 to 6,943 s each on 60 vCPUs (AMD EPYC, Intel Xeon).", "r²SCAN+rVV10 single point of a slab in our DFT code, 2 runs (324 atoms): 799 to 877 s each on 60 vCPUs (AMD EPYC).", "r²SCAN+rVV10 relaxation of a slab in our DFT code, 2 runs (144 atoms): 101 to 124 s each on 16 vCPUs (AMD EPYC).", "r²SCAN+rVV10 single point of a slab in our DFT code, 2 runs (144 atoms): 141 to 159 s each on 16 vCPUs (AMD EPYC, Intel Xeon).", "r²SCAN+rVV10 relaxation of a slab in our DFT code (180 atoms): 1,304 s on 16 vCPUs (AMD EPYC).", "r²SCAN+rVV10 single point of a slab in our DFT code (180 atoms): 310 s on 16 vCPUs (AMD EPYC)."]}